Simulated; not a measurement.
{"property": "local vibrational modes of a defect", "host": "bixbyite In₂O₃", "formula": "In2O3", "defect": "S on a site of O", "symbol": "S_O", "charge": "+2", "space_group_of_the_host": "Ia-3", "series": ["Local modes of an atom on a site of O in bixbyite In₂O₃", "Local modes of S_O in bixbyite In₂O₃, by charge", "Local modes of S_O(+2) across hosts"], "method": "Every value is calculated by DFT, and not measured, in the plane-wave PAW program VASP 6.6.1, and is in the meta-GGA r²SCAN unless it's under another method's name. The cell has 80 sites, on the lattice of r²SCAN in our DFT code, with one mean-value k-point, a cutoff of 500 eV and the PAW files In_d, O_GW_new and S_GW. Its charge has a uniform background, and its forces no correction for that. Each run began with a rough one in PBEsol, from neutral atoms, whose mismatch in charge can set off a BRMIX warning there. The form and spin that it starts from were the lowest at this charge in HSE06, in a search of many sites, shapes and spins in our DFT code, on an earlier build, in which this charge is stable for some Fermi levels. That leaves out states whose carrier spreads into the host's bands. Such a search misses a lower form in about 4% of cases. r²SCAN relaxed that start, and moved the light atom (S#1) by ±0.02 Å along three axes. The other force constants began as the perfect supercell's in r²SCAN, with guessed springs for new bonds. Those that a local mode needs were then calculated, by further moves along it, until at least 95% of it lay along calculated moves. That analysis is by our own code. To compare methods, the screened hybrid HSE06 and the GGAs PBEsol and RPBE were each set to relax the defect in that cell, and to move it there along the highest of those modes, up to three (only the highest of a degenerate set), allowing for a small change in their shape. All keep that one lattice. Each method's own would change its values. There is no dispersion term, spin–orbit coupling, temperature or zero-point expansion of the lattice.", "lab_check": "For modes of heavier atoms, r²SCAN passed a check against 45 measured lines in semiconductors, with none in an oxide. It found no mode for one. Its harmonic values of the rest were 2.0% off on average and 9% at worst, and its changes between defects in one host were 8% off, with the right sign in 269 of the 270 that were over 3%. HSE06 was about 2% off, and PBEsol and RPBE 3 to 4% too low. Over both H and heavier atoms, 45 isotope shifts were 4.6% off. Most of the measured lines were read in abstracts, reviews and tables, and no mode in a gap of the host's bands was among them.", "known_error": "In 95 defects in oxides, nitrides and other crystals with wide gaps, a cell of about twice this size changed local modes by 0.5% on average and 2.6% at most, but for one that relaxed otherwise. A 2×2×2 k-mesh changed those of about 120 defects by 0.2% on average and 3% at most. Harder PAW files at 950 eV changed 115 defects' modes by 0.5% on average and 7% at most. Moving every atom changed three defects' by at most 0.2%. A mode near a band's edge can count as local in one cell and not in another, and one can be missed if it's weakly localised, above all in a gap, or if it lies mostly on a displaced neighbour. Under 1,000 cm⁻¹ HSE06's values, which come from its forces, are now and then rough. ", "definitions": "A local mode here lies outside the perfect crystal's phonon bands (over 1% above their top, or in a gap and 2.5% clear of them), and has at least 30% of its kinetic energy on the light atoms and their neighbours. The defect's other atoms may have modes of their own, which are given apart, and only where they were calculated and lie over 2% above the bands. The point group is that of the atoms within about 3 Å of the defect, to 0.05 Å. Modes that it makes degenerate are given as one, at their mean, since the cell's shape and its k-points can split them, and can lower the point group too. Wavenumbers are harmonic unless they're called anharmonic, and are for each element's commonest isotope. Whether a mode shows in infrared absorption or Raman scattering isn't calculated. A light atom's force constants and own wavenumbers are with every other atom held, along its three principal axes, and aren't lines of a spectrum. Its quartiles are those of the wavenumbers among which its kinetic energy along that axis is shared once all atoms move. Inside the host's bands these are rough, since they rest mostly on the perfect crystal's force constants, and are no sharp lines. A small v is a vacancy.", "notes": ["The perfect host's force constants were calculated with the PAW file In_d_GW in place of In_d."], "structure_in_r²SCAN": {"shape": "One S lies 0.93 Å from a 4-fold site of O, with 1 O at 1.68 Å and 3 In at 2.37 to 2.62 Å.", "point_group": "C1", "atoms_Å": {"S#1": "0.000 0.000 0.000", "O#2": "-0.080 -1.163 -1.212", "In#3": "2.302 -0.414 -0.365", "In#4": "-1.273 -0.480 2.237", "In#5": "-1.329 2.252 -0.178"}, "largest_force_left_eV/Å": 0.009}, "electrons_in_r²SCAN": {"net_spin_μB": 0, "least_gap_within_one_spin_at_the_k_point_eV": 2.3, "energies_of_other_net_spins_above_it_unrelaxed_eV": {"2 μB": 2.26}}, "top_of_the_host's_phonon_bands_in_r²SCAN": "628 cm⁻¹, from the force constants of a perfect cell of 160 sites. Those lack the long-range field of the longest longitudinal optical waves, which may lie higher, or in a gap. Without that field a gap among the optical bands can also close, and a mode in it then isn't listed.", "local_modes": [{"r²SCAN_wavenumber_cm⁻¹": 749, "degeneracy": 1, "lies": "19% above the host's phonon bands", "motion": "It mainly stretches O#2–S#1.", "shares_of_its_kinetic_energy": {"O#2": 0.67, "S#1": 0.29}, "moves_for_a_longest_of_1": {"S#1": "0.02 0.32 0.34", "O#2": "-0.22 -0.67 -0.71"}, "changes_of_bonds_with_those_moves": {"S#1–O#2": 1.45, "S#1–In#4": -0.23, "S#1–In#5": -0.26}, "direction_of_S#1's_move": "2° from a ⟨110⟩ direction", "isotopes_in_r²SCAN": [{"change": "³⁴S in place of ³²S at S#1", "wavenumber_cm⁻¹": 743, "shift_cm⁻¹": -6.4}, {"change": "¹⁸O in place of ¹⁶O at O#2", "wavenumber_cm⁻¹": 721, "shift_cm⁻¹": -28.3}], "by_method_cm⁻¹": {"r²SCAN": 749, "HSE06": 805, "PBEsol": 734, "RPBE": 719}, "methods'_range_as_%_of_their_mean": 11.4}], "light_atoms_in_r²SCAN": [{"atom": "S#1", "neighbours_Å": {"O#2": 1.681, "In#3": 2.367, "In#4": 2.618, "In#5": 2.621}, "principal_axes": [{"axis": "-0.21 0.68 0.70", "force_constant_eV/Å²": 23.5, "own_wavenumber_cm⁻¹": 447, "quartiles_cm⁻¹": [160, 210, 750]}, {"axis": "0.97 0.09 0.21", "force_constant_eV/Å²": 17.0, "own_wavenumber_cm⁻¹": 381, "quartiles_cm⁻¹": [320, 400, 420]}, {"axis": "-0.08 -0.73 0.68", "force_constant_eV/Å²": 7.14, "own_wavenumber_cm⁻¹": 246, "quartiles_cm⁻¹": [220, 240, 250]}]}], "bonds_by_method_Å": {"S#1–O#2": {"r²SCAN": 1.681, "HSE06": 1.656, "PBEsol": 1.683, "RPBE": 1.7}}, "host_crystal": {"primitive_cell_Å": ["5.0785 5.0785 5.0785", "5.0785 -5.0785 -5.0785", "-5.0785 5.0785 -5.0785"], "supercell_matrices": {"80 sites": [[1, 0, 1], [0, 1, 1], [-1, -1, 0]]}}, "run_times": ["r²SCAN relaxation, force constants and local modes, in VASP, in the small cell (80 atoms): 1,901 s on 16 vCPUs (AMD EPYC).", "HSE06 relaxation and displacements, in VASP, in the small cell (80 atoms): 3,236 s on 32 vCPUs (Intel Xeon).", "PBEsol relaxation and displacements, in VASP, in the small cell (80 atoms): 342 s on 16 vCPUs (AMD EPYC).", "RPBE relaxation and displacements, in VASP, in the small cell (80 atoms): 506 s on 16 vCPUs (AMD EPYC).", "r²SCAN single point at another spin, in VASP, in the small cell (80 atoms): 351 s on 16 vCPUs (Intel Xeon)."]}